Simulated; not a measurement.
{"formula": "CuAsBr", "space_group": "R-3m", "property": "plasma frequency and Fermi velocity", "method": {"name": "r²SCAN+rVV10", "program": "The DFT code and BoltzTraP2 26.3.1", "known_error": "In our tests on 28 metals, its plasma frequencies missed the measured ones by 13% in the median and were mostly too high, most of all in the magnets Fe and FeSn, at 1.7 and 2.6 times the measured."}, "notes": ["BoltzTraP2 interpolated the bands from 8971 irreducible k-points. The sums over the Fermi surface are at 300 K, without spin–orbit coupling. The plasma frequency is Drude's, unscreened. All electrons are taken to have one mean free path λ, which isn't calculated. Correlations that make electrons heavier are left out.", "The remaining notes are on the crystal's structure and ground state.", "r²SCAN+rVV10 puts Cu's and Ag's filled d levels too high, so such a compound's gap is typically 1 to 2 eV too narrow, and can close."], "caution": "Some of these results are doubtful; see the notes after them.", "values": {"plasma_frequency_eV": 0.43, "rms_fermi_velocity_1e5_m_per_s": 2.28, "resistivity_times_mean_free_path_1e-16_ohm_m2": 700, "lowest_plasma_frequency_eV": 0.38, "highest_plasma_frequency_eV": 0.46, "resistivity_times_mean_free_path_along_best_axis_1e-16_ohm_m2": 674, "resistivity_times_mean_free_path_along_worst_axis_1e-16_ohm_m2": 757}, "structure": {"cell": {"a": 3.783, "c": 33.184}, "sites": [["Cu", "6c", 0, 0, 0.0786], ["As", "6c", 0, 0, 0.1471], ["Br", "6c", 0, 0, 0.3806]], "relaxed_in": "r²SCAN+rVV10", "starting_structure": "a guess, made by putting other elements into another crystal's structure, and relaxing or resizing it with learned potentials"}, "ground_state": {"method": "r²SCAN+rVV10", "program": "dft", "energy_above_hull_meV_per_atom": 0, "magnetic_order": "none"}, "notes_on_the_results": {"notes": ["The plasma frequency is 0.46 eV in the ab plane and 0.38 along c, with a root mean square of 0.43. On their own k-mesh, these sums have 0.031 states per eV and atom at the Fermi level.", "The resistivity times λ is 674 × 10⁻¹⁶ Ω m² in the ab plane and 757 along c, with a harmonic mean of 700.", "In this method it has few carriers, whose number rests on a slight overlap of the bands, so these figures are only rough.", "The remaining notes are on the crystal's structure and ground state.", "The crystal's relaxation began in space group C2/m with 6 atoms in the primitive cell, and ended within 0.03 Å of the higher symmetry of space group R-3m."]}, "run_times": {"this_property": ["r²SCAN+rVV10 single point with band energies, 14 runs (6 atoms, 363 k-points): from 9 s (bands at 1,057 k-points) to 39 s (bands at 1,794 k-points) on 16 vCPUs, summing to 4.6 min.", "BoltzTraP2, band interpolation and Boltzmann transport, 4 runs (6 atoms, 6 bands): from 5 s (164 irreducible k-points) to 49 s (2,994 irreducible k-points) on 4 vCPUs (AMD EPYC), summing to 67 s.", "BoltzTraP2, band interpolation and Boltzmann transport (6 atoms, 6 bands, 8,971 irreducible k-points): 3.1 min on 32 vCPUs (AMD EPYC).", "Together these used 3.0 vCPU-hours."]}}